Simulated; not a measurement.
{"material": "amorphous Si₉₂La₈ oxide", "family": "silicate, aluminate and oxynitride glasses", "design": {"Al": 0, "Mg": 0, "Sr": 0, "La": 8, "Y": 0, "Sc": 0, "Ta": 0, "Ti": 0, "nitrogen": 0}, "nominal_atomic_percent": {"Si": 31.08, "La": 2.7, "O": 66.22}, "method": "One small cell of this glass, which a learned potential quenched from the melt. r²SCAN in the DFT code relaxed the atoms without spin, in a cell whose volume the potential had set, and HSE06 was run on the result. A gap lies between a cell's highest filled and lowest empty levels at Γ, so tail and defect states count. The formation energy is from the elements' crystals and O₂ and N₂ molecules, with no correction. The quench is many orders of magnitude faster than any real melt's, and the glass has no hydrogen or pores, so a deposited film may be denser or lighter. This composition may crystallise or unmix when it is really melted.", "check_against_measurements": "None of these values has been checked against measurements.", "atoms_in_the_cell": {"La": 2, "O": 53, "Si": 25}, "shows_crystalline_order": false, "formation_energy_ev_per_atom": -2.969, "r2scan_gap_ev": 5.121, "hse06_gap_ev": 6.207, "relaxation": {"converged": true, "steps": 11, "energy_change_ev": -0.12, "largest_force_left_ev_per_angstrom": 0.039}, "structure_from_the_learned_potential": {"cubic_cell_side_angstrom": 10.706, "positions_angstrom": {"La": [[8.882, 6.815, 4.085], [2.471, 4.835, 7.775]], "O": [[2.476, 0.452, 6.625], [8.92, 2.485, 1.697], [9.672, 5.407, 5.738], [3.716, 5.831, 6.177], [10.213, 8.555, 7.764], [0.671, 5.93, 0.853], [2.714, 4.457, 0.004], [1.589, 4.006, 2.365], [7.249, 7.1, 0.278], [9.3, 8.507, 5.299], [2.11, 7.803, 1.822], [9.831, 3.813, 3.735], [4.973, 5.074, 1.495], [4.888, 4.809, 9.444], [1.78, 0.424, 9.262], [4.079, 9.289, 2.535], [5.743, 5.381, 4.241], [5.469, 0.821, 2.354], [4.692, 3.156, 3.21], [4.658, 7.557, 0.679], [1.178, 9.002, 5.798], [1.372, 4.344, 5.064], [5.898, 9.008, 9.577], [1.136, 10.626, 1.22], [9.539, 6.93, 9.688], [0.323, 1.562, 3.006], [9.97, 7.753, 2.259], [8.751, 2.358, 9.729], [2.042, 10.619, 3.966], [8.805, 1.541, 4.391], [6.053, 9.674, 4.228], [4.663, 2.716, 0.59], [5.94, 9.744, 6.973], [6.555, 3.107, 8.556], [6.494, 9.234, 1.552], [8.588, 4.748, 0.316], [10.368, 2.744, 6.121], [3.339, 5.469, 3.498], [6.917, 0.552, 8.953], [3.786, 9.23, 5.462], [7.409, 5.61, 8.896], [0.188, 3.447, 0.157], [8.199, 1.776, 7.072], [2.848, 2.595, 8.117], [5.824, 7.483, 5.68], [0.844, 6.282, 3.479], [4.299, 0.314, 8.554], [3.105, 9.471, 0.048], [1.216, 6.575, 8.555], [0.653, 8.806, 10.052], [5.999, 5.048, 6.887], [2.906, 1.536, 2.146], [10.049, 0.105, 6.316]], "Si": [[4.429, 2.017, 2.067], [1.607, 0.68, 2.594], [2.856, 0.993, 8.136], [7.653, 1.933, 8.587], [6.218, 4.659, 8.43], [1.612, 10.044, 10.459], [8.257, 6.121, 10.169], [9.611, 2.286, 3.161], [6.105, 8.242, 0.296], [0.677, 7.079, 2.02], [10.336, 9.199, 6.297], [10.43, 4.106, 5.25], [5.561, 9.939, 2.689], [0.113, 7.667, 8.986], [4.743, 4.772, 3.098], [1.284, 4.442, 0.826], [1.824, 5.003, 3.636], [9.324, 1.484, 5.966], [4.345, 4.271, 0.206], [2.371, 10.035, 5.458], [9.262, 3.256, 0.282], [5.721, 10.249, 8.52], [5.387, 9.058, 5.606], [3.451, 8.48, 1.274], [5.246, 5.95, 5.75]]}}, "structure_relaxed_by_dft": {"cubic_cell_side_angstrom": 10.706, "positions_angstrom": {"La": [[8.931, 7.034, 3.99], [2.328, 4.784, 7.685]], "O": [[2.511, 0.475, 6.61], [8.928, 2.452, 1.682], [9.61, 5.528, 5.616], [3.656, 5.832, 6.216], [10.18, 8.607, 7.783], [0.697, 5.911, 0.805], [2.717, 4.401, 0.004], [1.58, 4.01, 2.36], [7.27, 7.079, 0.319], [9.325, 8.679, 5.279], [2.163, 7.77, 1.783], [9.809, 3.811, 3.69], [4.909, 5.049, 1.559], [4.935, 4.792, 9.526], [1.785, 0.373, 9.237], [4.099, 9.299, 2.521], [5.672, 5.329, 4.301], [5.499, 0.811, 2.404], [4.637, 3.121, 3.253], [4.707, 7.566, 0.69], [1.202, 9.015, 5.87], [1.291, 4.393, 5.058], [5.944, 8.999, 9.584], [1.15, 10.561, 1.218], [9.523, 6.949, 9.692], [0.352, 1.568, 2.968], [10.031, 7.841, 2.116], [8.739, 2.391, 9.713], [2.011, 10.581, 3.965], [8.868, 1.525, 4.397], [6.081, 9.612, 4.231], [4.68, 2.687, 0.631], [5.956, 9.721, 6.974], [6.526, 3.076, 8.53], [6.526, 9.233, 1.568], [8.633, 4.756, 0.352], [10.28, 2.879, 6.145], [3.291, 5.451, 3.564], [6.933, 0.54, 8.967], [3.795, 9.24, 5.452], [7.436, 5.563, 8.922], [0.196, 3.423, 0.147], [8.195, 1.749, 7.072], [2.855, 2.579, 8.134], [5.773, 7.457, 5.7], [0.792, 6.298, 3.403], [4.318, 0.287, 8.555], [3.145, 9.467, 0.035], [1.126, 6.542, 8.483], [0.709, 8.748, 10.046], [5.948, 5.069, 6.946], [2.921, 1.474, 2.139], [10.166, 0.203, 6.37]], "Si": [[4.437, 1.986, 2.098], [1.61, 0.636, 2.581], [2.876, 0.98, 8.138], [7.645, 1.926, 8.581], [6.213, 4.639, 8.469], [1.64, 10.01, 10.446], [8.273, 6.109, 10.187], [9.634, 2.278, 3.146], [6.146, 8.242, 0.305], [0.7, 7.094, 1.932], [10.367, 9.282, 6.332], [10.336, 4.196, 5.199], [5.581, 9.927, 2.707], [0.091, 7.67, 8.965], [4.678, 4.736, 3.153], [1.291, 4.417, 0.815], [1.761, 5.019, 3.628], [9.359, 1.53, 5.981], [4.341, 4.236, 0.243], [2.381, 10.04, 5.466], [9.272, 3.246, 0.284], [5.743, 10.235, 8.519], [5.384, 9.037, 5.617], [3.494, 8.481, 1.258], [5.184, 5.935, 5.796]]}}, "run_times": ["a learned potential's quench at 7 K/ps in LAMMPS, 4 melts to a run, 4 runs (400 to 402 atoms): 4,200 to 4,970 s each on 4 vCPUs (AMD EPYC, Intel Xeon).", "a learned potential's quench of 6 small cells in LAMMPS (80 atoms): 212 s on 4 vCPUs (AMD EPYC).", "r²SCAN relaxation, 6 runs (80 atoms): 31 to 112 s each on 16 vCPUs (AMD EPYC, Intel Xeon).", "r²SCAN single point, 6 runs (80 atoms): 5 to 7 s each on 16 vCPUs (AMD EPYC).", "HSE06 single point, 6 runs (80 atoms): 11 to 45 s each on 16 vCPUs (AMD EPYC, Intel Xeon)."]}